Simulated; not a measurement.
{"material": "amorphous Al₇₂Si₂₈ oxide", "family": "silicate, aluminate and oxynitride glasses", "design": {"Al": 72, "Mg": 0, "Sr": 0, "La": 0, "Y": 0, "Sc": 0, "Ta": 0, "Ti": 0, "nitrogen": 0}, "nominal_atomic_percent": {"Al": 27.27, "Si": 10.61, "O": 62.12}, "method": "One small cell of this glass, which a learned potential quenched from the melt. r²SCAN in the DFT code relaxed the atoms without spin, in a cell whose volume the potential had set, and HSE06 was run on the result. A gap lies between a cell's highest filled and lowest empty levels at Γ, so tail and defect states count. The formation energy is from the elements' crystals and O₂ and N₂ molecules, with no correction. The quench is many orders of magnitude faster than any real melt's, and the glass has no hydrogen or pores, so a deposited film may be denser or lighter. This composition may crystallise or unmix when it is really melted.", "check_against_measurements": "None of these values has been checked against measurements.", "atoms_in_the_cell": {"Al": 22, "O": 49, "Si": 8}, "shows_crystalline_order": false, "formation_energy_ev_per_atom": -3.049, "r2scan_gap_ev": 4.438, "hse06_gap_ev": 5.548, "relaxation": {"converged": true, "steps": 6, "energy_change_ev": -0.061, "largest_force_left_ev_per_angstrom": 0.02}, "structure_from_the_learned_potential": {"cubic_cell_side_angstrom": 9.902, "positions_angstrom": {"Al": [[9.245, 4.202, 3.253], [4.286, 2.281, 3.705], [0.624, 4.618, 0.044], [1.514, 1.968, 8.231], [1.787, 6.539, 2.727], [6.546, 8.511, 8.104], [7.722, 8.343, 2.53], [5.319, 0.541, 5.993], [6.859, 0.68, 0.33], [7.358, 2.198, 5.134], [9.083, 3.382, 7.496], [8.846, 6.409, 7.209], [0.665, 5.266, 5.297], [7.974, 6.375, 9.858], [0.336, 2.013, 5.092], [7.893, 3.571, 0.484], [4.026, 0.403, 8.947], [7.774, 8.778, 5.366], [6.065, 2.709, 8.105], [2.646, 0.413, 5.79], [3.743, 7.55, 9.283], [7.268, 1.396, 2.881]], "O": [[5.569, 1.377, 9.233], [4.632, 3.671, 0.798], [7.153, 0.453, 4.655], [9.364, 5.653, 9.045], [7.715, 4.991, 3.837], [8.618, 2.379, 3.673], [3.763, 3.679, 4.578], [1.755, 8.09, 3.505], [9.308, 4.147, 1.369], [7.813, 6.907, 5.739], [3.387, 2.016, 2.21], [5.263, 4.225, 8.315], [8.214, 7.424, 1.225], [9.022, 8.846, 3.711], [0.191, 8.401, 9.128], [0.144, 0.967, 8.596], [6.224, 8.99, 6.471], [2.871, 6.881, 7.968], [0.599, 6.738, 6.479], [6.72, 7.619, 3.737], [2.404, 8.62, 6.027], [0.68, 9.495, 1.657], [0.661, 3.482, 8.502], [7.463, 2.083, 1.198], [5.059, 8.741, 9.016], [6.142, 2.09, 6.477], [4.586, 6.28, 0.138], [6.841, 5.008, 0.396], [2.73, 8.976, 9.82], [1.101, 0.602, 4.291], [3.911, 0.554, 7.199], [6.89, 9.787, 1.916], [2.053, 4.017, 0.805], [5.352, 5.779, 4.961], [3.353, 5.866, 3.094], [2.903, 1.857, 9.432], [8.827, 2.179, 6.218], [1.618, 1.722, 6.468], [6.054, 2.406, 3.684], [9.126, 4.793, 6.481], [8.9, 9.03, 6.814], [7.708, 9.659, 8.981], [7.758, 3.097, 8.646], [0.416, 5.745, 3.545], [2.616, 5.826, 5.563], [1.478, 6.922, 0.992], [0.649, 3.637, 4.559], [4.054, 0.826, 4.74], [7.439, 7.022, 8.296]], "Si": [[3.19, 2.901, 0.896], [5.228, 4.86, 9.799], [6.893, 6.192, 4.535], [3.852, 5.263, 4.488], [9.253, 9.531, 8.291], [0.686, 9.244, 3.311], [2.197, 7.152, 6.559], [1.228, 8.469, 0.488]]}}, "structure_relaxed_by_dft": {"cubic_cell_side_angstrom": 9.902, "positions_angstrom": {"Al": [[9.255, 4.208, 3.264], [4.28, 2.287, 3.71], [0.62, 4.592, 0.033], [1.523, 1.969, 8.225], [1.805, 6.56, 2.743], [6.538, 8.499, 8.104], [7.737, 8.338, 2.535], [5.327, 0.536, 5.979], [6.866, 0.683, 0.32], [7.362, 2.19, 5.131], [9.074, 3.367, 7.493], [8.847, 6.395, 7.22], [0.673, 5.276, 5.289], [7.984, 6.376, 9.877], [0.338, 2.017, 5.088], [7.88, 3.574, 0.484], [4.02, 0.388, 8.943], [7.742, 8.758, 5.355], [6.048, 2.711, 8.095], [2.647, 0.413, 5.784], [3.73, 7.537, 9.288], [7.254, 1.396, 2.879]], "O": [[5.56, 1.368, 9.229], [4.631, 3.671, 0.806], [7.12, 0.448, 4.66], [9.364, 5.643, 9.054], [7.718, 4.987, 3.845], [8.617, 2.357, 3.672], [3.75, 3.685, 4.576], [1.758, 8.11, 3.514], [9.303, 4.135, 1.362], [7.81, 6.893, 5.757], [3.383, 2.008, 2.21], [5.267, 4.237, 8.31], [8.245, 7.385, 1.265], [9.026, 8.872, 3.703], [0.19, 8.401, 9.123], [0.152, 0.966, 8.588], [6.213, 8.974, 6.477], [2.871, 6.857, 7.969], [0.601, 6.72, 6.487], [6.749, 7.642, 3.775], [2.381, 8.632, 6.073], [0.67, 9.506, 1.654], [0.665, 3.479, 8.484], [7.418, 2.098, 1.2], [5.059, 8.731, 9.032], [6.14, 2.096, 6.468], [4.582, 6.275, 0.145], [6.838, 5.013, 0.405], [2.725, 8.996, 9.785], [1.112, 0.618, 4.281], [3.918, 0.55, 7.197], [6.918, 9.784, 1.906], [2.051, 4.021, 0.812], [5.362, 5.766, 4.939], [3.362, 5.859, 3.077], [2.904, 1.862, 9.429], [8.829, 2.172, 6.212], [1.626, 1.73, 6.463], [6.05, 2.417, 3.684], [9.109, 4.782, 6.486], [8.906, 9.03, 6.794], [7.712, 9.658, 8.967], [7.752, 3.085, 8.649], [0.411, 5.76, 3.536], [2.61, 5.847, 5.539], [1.525, 6.968, 1.005], [0.641, 3.647, 4.562], [4.057, 0.829, 4.74], [7.443, 7.017, 8.316]], "Si": [[3.196, 2.904, 0.899], [5.229, 4.861, 9.798], [6.898, 6.191, 4.537], [3.857, 5.268, 4.479], [9.26, 9.531, 8.278], [0.693, 9.257, 3.313], [2.19, 7.151, 6.563], [1.23, 8.491, 0.487]]}}, "run_times": ["a learned potential's quench at 7 K/ps in LAMMPS, 4 melts to a run, 4 runs (399 to 401 atoms): 3,565 to 3,645 s each on 4 vCPUs (AMD EPYC).", "a learned potential's quench of 6 small cells in LAMMPS (79 atoms): 213 s on 4 vCPUs (AMD EPYC).", "r²SCAN relaxation, 6 runs (79 to 82 atoms): 22 to 39 s each on 16 vCPUs (AMD EPYC, Intel Xeon).", "r²SCAN single point, 6 runs (79 to 82 atoms): 5 to 6 s each on 16 vCPUs (AMD EPYC, Intel Xeon).", "HSE06 single point, 6 runs (79 to 82 atoms): 10 to 30 s each on 16 vCPUs (AMD EPYC, Intel Xeon)."]}